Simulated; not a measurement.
{"material": "amorphous Ge₃₁Se₆₉", "family": "chalcogenide glasses", "design": {"Ge": 31, "As": 0, "Sb": 0, "Si": 0, "Ga": 0, "chalcogens": {"Se": 100}}, "nominal_atomic_percent": {"Ge": 31, "Se": 69.0}, "method": "One small cell of this glass, which a learned potential quenched from the melt. r²SCAN-D3 in the DFT code relaxed the atoms without spin, in a cell whose volume the potential had set, and HSE06 was run on the result. A gap lies between a cell's highest filled and lowest empty levels at Γ. The gap without tail states leaves about four orbitals per hundred atoms out of each band. The formation energy is from the elements' crystals, with no correction. The quench is many orders of magnitude faster than any real melt's, and the glass has no hydrogen or pores, so a deposited film may be denser or lighter. This composition may crystallise or unmix when it is really melted. In tests r²SCAN-D3 lowered the potential's resting cells by 20 to 75 meV/atom, so the potential's structures are approximate.", "check_against_measurements": "None of these values has been checked against measurements.", "atoms_in_the_cell": {"Ge": 25, "Se": 56}, "shows_crystalline_order": false, "formation_energy_ev_per_atom": -0.178, "r2scan_gap_ev": 0.914, "r2scan_gap_without_tail_states_ev": 1.665, "hse06_gap_ev": 1.373, "hse06_gap_without_tail_states_ev": 2.239, "relaxation": {"converged": true, "steps": 7, "energy_change_ev": -1.029, "largest_force_left_ev_per_angstrom": 0.06}, "structure_from_the_learned_potential": {"cubic_cell_side_angstrom": 13.873, "positions_angstrom": {"Ge": [[5.761, 7.528, 12.497], [3.598, 13.108, 7.242], [4.445, 4.528, 3.781], [1.506, 11.429, 2.175], [4.172, 2.532, 0.798], [2.233, 3.385, 5.71], [13.509, 8.393, 6.039], [10.54, 2.037, 9.08], [2.93, 12.563, 10.327], [8.912, 6.137, 13.509], [8.974, 12.665, 13.482], [0.162, 12.089, 12.761], [9.535, 6.727, 6.596], [11.984, 7.193, 9.026], [6.884, 7.316, 4.24], [5.956, 10.35, 6.215], [11.083, 13.355, 7.372], [9.887, 2.548, 12.71], [2.161, 1.063, 3.567], [7.812, 9.306, 1.007], [9.128, 3.144, 7.227], [6.538, 1.502, 12.865], [11.478, 5.339, 6.191], [2.919, 9.886, 12.915], [7.816, 13.477, 6.151]], "Se": [[0.14, 8.252, 8.372], [1.476, 12.51, 8.482], [8.497, 11.506, 1.662], [3.9, 10.637, 7.256], [12.304, 11.313, 7.608], [10.476, 3.407, 5.242], [7.987, 5.227, 7.616], [10.082, 0.742, 0.403], [1.952, 12.66, 4.229], [5.96, 8.44, 2.343], [6.23, 6.891, 10.225], [0.857, 9.205, 2.826], [1.812, 2.732, 7.943], [13.116, 6.36, 4.816], [3.493, 7.597, 13.235], [9.153, 7.906, 4.55], [10.042, 8.33, 8.243], [2.327, 1.083, 1.228], [11.634, 2.739, 11.139], [7.181, 1.747, 7.009], [6.925, 13.082, 12.302], [5.87, 7.959, 6.301], [10.009, 13.444, 5.248], [1.824, 13.671, 12.097], [4.144, 2.162, 4.678], [10.477, 11.206, 12.249], [9.361, 6.568, 11.205], [7.921, 2.799, 11.431], [2.879, 5.418, 10.063], [3.561, 4.7, 1.582], [10.14, 4.284, 0.476], [13.492, 12.477, 1.169], [11.93, 10.16, 5.593], [4.381, 2.345, 12.319], [0.59, 9.791, 12.397], [6.915, 9.593, 12.699], [4.092, 7.26, 9.281], [3.004, 5.591, 5.347], [3.794, 3.689, 8.791], [11.664, 7.151, 11.397], [12.479, 1.342, 7.805], [9.575, 13.692, 9.204], [6.775, 4.94, 3.904], [12.094, 12.711, 11.481], [9.729, 7.905, 1.001], [1.662, 9.198, 5.026], [3.533, 11.255, 0.904], [6.399, 1.878, 1.354], [4.708, 13.808, 9.41], [6.157, 13.428, 4.425], [0.477, 2.548, 4.363], [4.049, 10.554, 10.935], [6.608, 5.725, 13.8], [7.646, 11.47, 7.464], [12.281, 4.902, 8.392], [5.997, 11.119, 3.976]]}}, "structure_relaxed_by_dft": {"cubic_cell_side_angstrom": 13.873, "positions_angstrom": {"Ge": [[5.749, 7.592, 12.386], [3.368, 13.22, 7.204], [4.46, 4.446, 3.774], [1.505, 11.484, 2.17], [4.359, 2.552, 0.767], [2.198, 3.383, 5.702], [13.558, 8.56, 6.034], [10.649, 1.925, 9.094], [2.818, 12.666, 10.265], [9.045, 6.122, 13.435], [8.983, 12.585, 13.389], [0.058, 12.08, 12.777], [9.51, 6.64, 6.7], [12.023, 7.285, 9.057], [6.936, 7.276, 4.254], [5.851, 10.413, 6.13], [11.091, 13.246, 7.461], [9.878, 2.559, 12.695], [2.263, 1.029, 3.477], [7.903, 9.298, 0.997], [9.231, 3.094, 7.318], [6.567, 1.432, 12.802], [11.512, 5.382, 6.285], [2.929, 9.959, 12.904], [7.904, 13.408, 6.165]], "Se": [[0.159, 8.407, 8.376], [1.355, 12.425, 8.472], [8.514, 11.512, 1.646], [3.815, 10.757, 7.194], [12.016, 11.109, 7.796], [10.665, 3.367, 5.392], [7.996, 5.109, 7.702], [10.053, 0.677, 0.329], [2.066, 12.658, 4.22], [6.097, 8.44, 2.352], [5.871, 7.302, 10.004], [0.782, 9.271, 2.774], [1.697, 2.738, 7.892], [13.084, 6.483, 4.89], [3.537, 7.666, 13.251], [9.235, 7.551, 4.508], [10.026, 8.321, 8.255], [2.604, 1.02, 1.178], [11.607, 2.785, 11.12], [7.301, 1.729, 6.933], [6.939, 13.05, 12.217], [5.79, 7.985, 6.189], [10.116, 13.459, 5.305], [1.639, 13.686, 12.065], [4.122, 2.126, 4.755], [10.394, 11.12, 12.088], [9.52, 6.552, 11.164], [7.941, 2.784, 11.409], [2.733, 5.397, 10.33], [3.606, 4.662, 1.59], [10.095, 4.22, 0.537], [13.534, 12.64, 1.185], [11.855, 10.184, 5.613], [4.388, 2.236, 12.29], [0.578, 9.76, 12.639], [6.897, 9.63, 12.766], [3.616, 7.317, 9.36], [3.034, 5.558, 5.314], [3.491, 3.502, 9.178], [11.723, 7.456, 11.407], [12.592, 1.148, 7.943], [9.566, 13.662, 9.252], [6.75, 4.877, 3.992], [12.071, 12.581, 11.373], [9.834, 7.916, 0.929], [1.732, 9.16, 4.939], [3.51, 11.325, 0.893], [6.593, 1.911, 1.272], [4.555, 0.067, 9.353], [6.291, 13.419, 4.45], [0.528, 2.439, 4.315], [4.014, 10.709, 10.969], [6.711, 5.746, 13.551], [7.587, 11.45, 7.471], [12.341, 5.006, 8.466], [6.171, 11.129, 3.883]]}}, "run_times": ["a learned potential's quench at 0.5 K/ps in LAMMPS, 4 melts to a run, 4 runs (400 atoms): 5,438 to 5,579 s each on 4 vCPUs (AMD EPYC).", "a learned potential's quench of 6 small cells in LAMMPS (81 atoms): 203 s on 4 vCPUs (AMD EPYC).", "r²SCAN-D3 relaxation, 6 runs (80 to 81 atoms): 71 to 384 s each on 16 vCPUs (AMD EPYC).", "r²SCAN-D3 single point, 6 runs (80 to 81 atoms): 11 to 34 s each on 16 vCPUs (AMD EPYC, Intel Xeon).", "HSE06 single point, 6 runs (80 to 81 atoms): 32 to 120 s each on 16 vCPUs (AMD EPYC, Intel Xeon)."]}